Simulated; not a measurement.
{"formula": "RaGdCuTe3", "space_group": "Cmcm", "property": "orbital make-up of the electronic states", "method": {"name": "r²SCAN+rVV10, with Löwdin's projections of the states", "program": "our DFT code", "known_error": "In our tests on 61 crystals, our DFT code and VASP agreed within 0.05 eV on a centre and 1 point on a share nine times in ten, but another choice of orbitals often changes a share by 10 to 60% of itself, and typically moves a centre by 0.1 eV, or by 0.3 for an early metal's d and 0.7 for a metal's p."}, "notes": ["Our DFT code projects the states on free atoms' orbitals, made orthogonal by Löwdin's method, and our own script averages over energy, so counts and shares are approximate.", "A shell's centre is the mean energy of the middle 80% of its filled states, over all its element's atoms, and its marks are the means around their 10% and 90% points. Its count includes its share of the bonds, so a formally empty shell has one too.", "r²SCAN puts Gd's filled 4f states about 3 eV too high, and its empty ones too low.", "Energies are from the valence-band top, and states are counted down to −12 eV, or −17 for Gd 5d, Te 5s and Te 5p. A shell may have gaps between its marks, so its centre is a mean and needn't be a level. Weight in a distant band can pull a mark far out, and the centre too.", "The shares of the highest filled and the lowest empty state are means over any states that are degenerate with them. Those within 0.3 eV can differ, since a flatter band nearby can outweigh that state.", "The rest of the states lies in shells that aren't named, such as most elements' outer s, or in no orbital, as between the atoms. Most metals' empty p shells aren't projected on, so their neighbours' counts and shares take in part of that weight.", "The empty d shell of Ra is projected on for the shares, and not for the counts.", "The d shells of Ra and Gd are wide enough to take in part of the neighbours' states, so their weight in the filled states can be too high.", "These states are calculated without spin–orbit coupling, which would split Gd 4f and Te 5p.", "The remaining notes are on the crystal's structure and ground state.", "Nearly all the compounds of Ra from which the hull is built are copies of like elements' compounds, so a missing competing phase is likelier than usual.", "Without spin–orbit coupling, a narrow gap in r²SCAN+rVV10 of a compound of Sb, Te, Hg or Tl can be too wide as well as too narrow.", "With spin–orbit coupling a gap in r²SCAN+rVV10 is usually too narrow, so it needn't be nearer the real one than the gap without.", "r²SCAN+rVV10 can choose the wrong magnetic order, or give one to a crystal that really has none."], "caution": "The crystal's structure or ground state is in some doubt; see the notes after the results.", "structure": {"cell": {"a": 4.466, "b": 15.094, "c": 11.478}, "sites": [["Ra", "4c", 0, 0.2533, 0.25], ["Gd", "4a", 0, 0, 0], ["Cu", "4c", 0, 0.535, 0.25], ["Te", "4c", 0, 0.9354, 0.25], ["Te", "8f", 0, 0.3646, 0.561]], "relaxed_in": "r²SCAN+rVV10", "starting_structure": "a guess, made by putting other elements into another crystal's structure, with its cell estimated from like compounds, by learned potentials and a fit to DFT's volumes"}, "values": {"filled_shells": {"Gd 5d": {"electrons_per_atom": 2.0, "centre_eV": null, "lower_mark_eV": null, "upper_mark_eV": -1.1}, "Gd 4f": {"electrons_per_atom": 7.1, "centre_eV": -5.43, "lower_mark_eV": -5.5, "upper_mark_eV": -5.4}, "Cu 3d": {"electrons_per_atom": 9.8, "centre_eV": -2.04, "lower_mark_eV": -3.0, "upper_mark_eV": -0.9}, "Te 5s": {"electrons_per_atom": 1.8, "centre_eV": -10.81, "lower_mark_eV": -12.0, "upper_mark_eV": -9.4}, "Te 5p": {"electrons_per_atom": 4.9, "centre_eV": -2.44, "lower_mark_eV": -4.0, "upper_mark_eV": -0.8}}, "shares_within_0.3_eV_of_the_valence_band_top_percent": {"Te 5p": 66, "Cu 3d": 24, "Gd 4f": 4, "Gd 5d": 2, "Ra 6d": 2, "the rest": 2}, "shares_within_0.3_eV_of_the_conduction_band_bottom_percent": {"Gd 5d": 50, "Ra 6d": 31, "Te 5p": 5, "Gd 4f": 4, "Cu 3d": 3, "the rest": 6}, "shares_of_the_highest_filled_state_percent": {"Te 5p": 71, "Cu 3d": 22, "Gd 4f": 5, "the rest": 2}, "shares_of_the_lowest_empty_state_percent": {"Gd 5d": 51, "Ra 6d": 35, "Cu 3d": 4, "Te 5p": 3, "the rest": 7}}, "ground_state": {"method": "r²SCAN+rVV10", "program": "our DFT code", "energy_above_hull_meV_per_atom": 0, "magnetic_order": "antiferromagnetic", "kind_of_order_is_decided_in_this_method": false}, "notes_on_the_results": {"notes": ["Part of Gd 5d lies far down, among the s bands, which pull its lower mark down to −9.7 eV, and can pull its centre too, which comes out at −3.14 eV, so neither is given as a value.", "The remaining notes are on the crystal's structure and ground state.", "The magnetic order is undecided, since the lowest states are too close to rank with confidence.", "The gap depends on the order: in r²SCAN+rVV10 and on the same k-points, another state, with a net moment of 7.0 μB per formula unit, has a gap that is 0.24 eV narrower.", "The ground state's band edges weren't searched for again with spin–orbit coupling, so its gap with that may be too wide."]}, "run_times": {"this_property": ["Our DFT code, r²SCAN+rVV10 single point with density of states, 2 runs (24 atoms, 48 k-points, 280-point k-mesh for the density of states, spin-polarised): 13 min each on 16 vCPUs (Intel Xeon).", "Of these, the runs added for the analysis of the shells (methods run: r²SCAN+rVV10) used 3.5 vCPU-hours.", "Of these, the runs added for the analysis of the band edges (methods run: r²SCAN+rVV10) used 3.5 vCPU-hours.", "A calculation may also rest on runs that weren't added for it."]}}